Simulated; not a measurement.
{"material": "P4/nmm Bi₂OS₂(001) on I4mm BaSrTi₂O₆(110) [perovskite (100)]", "family": "junctions of semiconductors and insulators", "design": {"substrate": "BaSrTi2O6", "film": "Bi2OS2", "fit": 1}, "method": "One abrupt interface between two stoichiometric slabs in vacuum, at 0 K, with the film strained to the substrate. Indices are on the axes of each space group's standard setting. Each crystal was relaxed beforehand in r²SCAN+rVV10 in VASP. The learned potential PET-MAD ranked its faces and endings, and with D3 chose the arrangement, and but for magnetic metals and some other magnets set the film's thinning and inner displacements and each slab's far face, which DFT holds as they are. r²SCAN+rVV10 in our DFT code (PAW, 480 eV, dipole correction) relaxed up to 6 Å on each side of the interface, and the same atoms of each slab alone, for up to three pairs of endings. The values are those of the pair with the highest work of separation less the cost of its two cuts, which is the potential's less what the bare slabs gain in DFT. Band edges are those of the unstrained bulk crystals in HSE06, plus any spin–orbit shift, lined up by the atoms' potentials in each slab's middle, and followed to the interface along any field there. The spin–orbit shifts of Bi₂OS₂ are HSE06's own, on that build. They're how far the whole zone's edges move, against the mean potential, when the coupling is turned on. The spin–orbit shifts of BaSrTi₂O₆ are from r²SCAN in VASP.", "check_against_measurements": {"summary": "The valence offsets were compared with published measurements on 103 pairs, whatever face was measured, and the conduction offsets on 40, many of them derived from measured gaps. They were 0.91 and 0.93 eV off (root mean square). Half of the valence offsets were within 0.38 eV, but 19 missed by over 1 eV, and the worst by 3.9 eV. Sorted afterwards, those with a face that is said to be made neutral by a partly filled plane, or with a warning of a field, did no better than predicting no change, and those with a gap of over 6 eV were about 1.2 eV off. The work and the dipole are unchecked. About a fifth of the library was added after this comparison: most of its magnets, ordered alloys and semimetals, every crystal of over 24 atoms, and those with Pr, Nd or a noble gas.", "properties": {"valence offset": {"bar": "missed, with a mean error in a change of 0.92 eV, against a bar of 0.35 and 1.76 for predicting no change", "least_change_taken_as_resolved": "0.95 eV"}, "conduction offset": {"bar": "missed, with a mean error in a change of 0.70 eV, against a bar of 0.35 and 1.42 for predicting no change", "least_change_taken_as_resolved": "0.95 eV"}}}, "known_limit": "Our DFT code often warns that a k-mesh, which is shifted off Γ, lacks the crystal's symmetry. For 107 bulk crystals with that warning, the HSE06 gaps were within 0.1 eV of VASP's. Its effect on the slabs is untested.", "warnings": ["BaSrTi₂O₆ is a small ordered cell, which stands for a crystal whose mixed atoms are usually disordered. Its gap and band edges may differ from a random one's by a few tenths of an eV.", "Nothing tests how far the two crystals would react in time, or whether this interface could be grown. Other faces, endings or oxygen contents can give very different values."], "caution": "Some of these results are doubtful; see the notes after them.", "substrate": {"formula": "BaSrTi2O6", "space_group": "I4mm", "lattice_lengths_A": [5.577, 5.577, 7.928], "face": "(110)", "cells_in_the_ending": 1, "outer_planes_before_relaxing": "Ti₂O₄, BaSrO₂ at 2.0 Å", "on_the_relaxed_bare_face": "each element's outermost atom lies at a depth of 0.0 Å for O, 0.1 Å for Ti, 1.8 Å for Sr and 1.9 Å for Ba", "hse06_gap_eV": 3.31, "r2scan_rvv10_gap_without_spin_orbit_coupling_eV": 2.23, "spin_orbit_coupling_included": true, "bare_ionisation_energy_eV": 7.32, "bare_electron_affinity_eV": 4.01}, "film": {"formula": "Bi2OS2", "space_group": "P4/nmm", "lattice_lengths_A": [3.951, 3.951, 13.92], "face": "(001)", "cells_in_the_ending": 1, "outer_planes_before_relaxing": "S, Bi at 0.4 Å, S at 2.9 Å", "on_the_relaxed_bare_face": "each element's outermost atom lies at a depth of 0.0 Å for S, 0.3 Å for Bi and 5.4 Å for O", "note": "The lattice lengths are the unstrained crystal's, and the bare levels the strained film's.", "hse06_gap_eV": 0.66, "r2scan_rvv10_gap_without_spin_orbit_coupling_eV": 1.16, "spin_orbit_coupling_included": true, "bare_ionisation_energy_eV": 5.38, "bare_electron_affinity_eV": 4.71}, "fit": "2 cells of Bi₂OS₂(001) on 1 of BaSrTi₂O₆(110), with [1-10] along [1-11], in 31.3 Å² and 90 atoms; the film is strained by +0.3% and −0.2% in the plane and +0.1% along its normal", "values": {"valence_offset_eV": 1.88, "conduction_offset_eV": -0.76, "work_of_separation_J_per_m2": 1.23, "shortest_distance_across_A": 2.6, "interface_dipole_eV": -0.06, "alignment": "straddling (type I), with the lower conduction edge in Bi₂OS₂ and the higher valence edge in Bi₂OS₂"}, "standard_errors": {}, "definitions": {"valence_offset_eV": "The film's valence edge less the substrate's.", "conduction_offset_eV": "The film's conduction edge less the substrate's.", "work_of_separation_J_per_m2": "The energy to part the interface into two relaxed slabs, with the film still strained.", "shortest_distance_across_A": "The shortest distance between an atom of the substrate and one of the film.", "interface_dipole_eV": "How far joining raises the film's levels against the substrate's, from where a common vacuum level puts them."}, "search": ["the learned potential PET-MAD, with D3's dispersion, relaxed 32 placings of 2 pairs of endings, and has a work of separation of 1.28 J/m² for this one", "BaSrTi₂O₆ ends, before relaxing and in one cell of its face, in Ti₂O₄, BaSrO₂ at 2.0 Å", "Bi₂OS₂ ends, before relaxing and in one cell of its face, in S, Bi at 0.4 Å, S at 2.9 Å", "BaSrTi₂O₆'s indices are on its ordered cell's axes, and its (110) is the (100) face of its parent perovskite"], "other_endings": ["in the same DFT with BaSrTi₂O₆ ending in BaSrO₂, Ti₂O₄ at 2.0 Å, which ranks 0.52 J/m² behind: valence offset +0.45 eV, conduction offset −2.19 eV, dipole +1.65 eV and work of separation 0.71 J/m², with a bare ionisation energy of 4.18 eV for BaSrTi₂O₆ and S–Sr nearest across (its joined cell's furthest atom, of S, moved 0.38 Å)"], "bonding": "shortest distance across 2.60 Å (S–Ti, the film's atom first); contacts within 1.17 times their covalent radii and 0.7 Å of both atoms' shortest: S–Ti 6.4 per nm² at 2.60 Å", "structure": {"cell_A": [[5.592, 0.0, 0.0], [-0.029, 5.591, 0.0], [0.0, 0.0, 57.6]], "symbols": "Ba Sr O O O Ti Ti O O O Ba Sr O O O Ti Ti O O O Ba Sr O O O Ti Ti O O O Ba Sr O O O Ti Ti O O O Ba Sr O O O Ti Ti O O O S Bi S Bi O O Bi S Bi S S Bi S Bi O O Bi S Bi S S Bi S Bi O O Bi S Bi S S Bi S Bi O O Bi S Bi S", "substrate_atoms": 50, "positions_from_the_learned_potential_A": [[2.77, 2.82, 6.51], [0.0, 0.01, 6.79], [2.72, 0.03, 6.52], [5.54, 2.87, 6.52], [1.34, 4.23, 8.46], [2.79, 0.01, 8.42], [-0.01, 2.8, 8.42], [4.12, 4.24, 8.44], [1.35, 1.45, 8.44], [4.15, 1.43, 8.43], [5.57, 0.02, 10.47], [2.78, 2.81, 10.47], [5.51, 2.84, 10.45], [2.75, 0.06, 10.45], [4.13, 1.45, 12.4], [-0.01, 2.79, 12.4], [2.77, 5.59, 12.4], [1.33, 1.46, 12.4], [4.11, 4.25, 12.4], [1.32, 4.25, 12.41], [2.76, 2.82, 14.37], [5.58, 0.01, 14.37], [2.74, 0.05, 14.37], [5.53, 2.85, 14.37], [1.32, 4.25, 16.34], [2.77, 5.59, 16.35], [-0.01, 2.79, 16.35], [4.11, 4.25, 16.35], [1.33, 1.46, 16.35], [4.13, 1.45, 16.35], [5.57, 0.02, 18.32], [2.77, 2.8, 18.32], [5.52, 2.84, 18.32], [2.75, 0.06, 18.32], [4.11, 1.44, 20.28], [0.03, 2.81, 20.27], [2.84, 0.01, 20.27], [1.31, 1.46, 20.29], [4.08, 4.25, 20.28], [1.3, 4.23, 20.29], [2.78, 2.83, 22.27], [0.03, 0.02, 22.33], [2.71, 0.05, 22.25], [5.51, 2.84, 22.25], [1.26, 4.24, 24.21], [2.87, 0.03, 24.15], [0.06, 2.82, 24.15], [4.08, 4.27, 24.2], [1.27, 1.44, 24.21], [4.1, 1.42, 24.21], [2.72, 2.84, 51.09], [5.5, 2.84, 50.76], [5.51, 2.84, 48.27], [2.72, 2.84, 46.94], [1.31, 4.24, 45.69], [1.32, 1.44, 45.69], [5.51, 2.84, 44.43], [2.71, 2.84, 43.08], [2.71, 2.84, 40.57], [5.51, 2.84, 40.21], [2.71, 2.84, 37.23], [5.51, 2.84, 36.86], [5.51, 2.84, 34.36], [2.72, 2.84, 33.01], [1.31, 4.24, 31.76], [1.32, 1.44, 31.75], [5.51, 2.84, 30.5], [2.72, 2.83, 29.19], [2.76, 2.83, 26.68], [5.49, 2.84, 26.77], [5.53, 0.05, 51.09], [2.71, 0.04, 50.76], [2.73, 0.04, 48.27], [5.53, 0.04, 46.94], [4.12, 1.44, 45.69], [4.1, 4.24, 45.69], [2.73, 0.04, 44.43], [5.52, 0.04, 43.08], [5.52, 0.04, 40.57], [2.73, 0.05, 40.21], [5.52, 0.04, 37.23], [2.73, 0.04, 36.86], [2.73, 0.04, 34.36], [5.53, 0.04, 33.01], [4.12, 1.44, 31.76], [4.1, 4.24, 31.75], [2.73, 0.04, 30.5], [5.52, 0.05, 29.16], [5.57, 0.03, 26.64], [2.7, 0.05, 26.77]], "relaxed_positions_A": [[2.77, 2.82, 6.51], [0.0, 0.01, 6.79], [2.72, 0.03, 6.52], [5.54, 2.87, 6.52], [1.34, 4.23, 8.46], [2.79, 0.01, 8.42], [-0.01, 2.8, 8.42], [4.12, 4.24, 8.44], [1.35, 1.45, 8.44], [4.15, 1.43, 8.43], [5.57, 0.02, 10.47], [2.78, 2.81, 10.47], [5.51, 2.84, 10.45], [2.75, 0.06, 10.45], [4.13, 1.45, 12.4], [-0.01, 2.79, 12.4], [2.77, 5.59, 12.4], [1.33, 1.46, 12.4], [4.11, 4.25, 12.4], [1.32, 4.25, 12.41], [2.76, 2.82, 14.37], [5.58, 0.01, 14.37], [2.74, 0.05, 14.37], [5.53, 2.85, 14.37], [1.32, 4.25, 16.34], [2.77, 5.59, 16.35], [-0.01, 2.79, 16.35], [4.11, 4.25, 16.35], [1.33, 1.46, 16.35], [4.13, 1.45, 16.35], [5.57, 0.02, 18.32], [2.77, 2.8, 18.32], [5.52, 2.84, 18.32], [2.75, 0.06, 18.32], [4.11, 1.44, 20.28], [0.03, 2.81, 20.27], [2.84, 0.02, 20.27], [1.31, 1.46, 20.28], [4.09, 4.25, 20.28], [1.3, 4.23, 20.29], [2.78, 2.83, 22.29], [0.03, 0.03, 22.33], [2.71, 0.04, 22.25], [5.51, 2.84, 22.25], [1.27, 4.23, 24.22], [2.88, 0.03, 24.16], [0.07, 2.82, 24.16], [4.09, 4.27, 24.21], [1.27, 1.44, 24.21], [4.1, 1.42, 24.22], [2.72, 2.84, 51.19], [5.5, 2.84, 50.86], [5.51, 2.84, 48.37], [2.72, 2.84, 47.04], [1.31, 4.23, 45.79], [1.33, 1.44, 45.79], [5.51, 2.84, 44.53], [2.72, 2.84, 43.18], [2.72, 2.83, 40.67], [5.51, 2.84, 40.31], [2.72, 2.84, 37.33], [5.51, 2.83, 36.96], [5.52, 2.84, 34.46], [2.72, 2.84, 33.11], [1.31, 4.23, 31.86], [1.33, 1.44, 31.85], [5.51, 2.84, 30.6], [2.72, 2.84, 29.27], [2.74, 2.83, 26.78], [5.49, 2.84, 26.76], [5.53, 0.04, 51.19], [2.72, 0.04, 50.86], [2.73, 0.04, 48.37], [5.53, 0.04, 47.04], [4.12, 1.44, 45.79], [4.11, 4.23, 45.79], [2.73, 0.04, 44.53], [5.53, 0.04, 43.18], [5.53, 0.04, 40.67], [2.73, 0.04, 40.31], [5.53, 0.04, 37.33], [2.73, 0.04, 36.96], [2.73, 0.04, 34.46], [5.53, 0.04, 33.11], [4.12, 1.44, 31.86], [4.11, 4.23, 31.85], [2.73, 0.04, 30.6], [5.53, 0.04, 29.25], [5.56, 0.04, 26.75], [2.71, 0.04, 26.75]], "largest_force_eV_per_A": 0.039}, "notes_on_the_results": {"warnings": ["The comparison with measurements had no search of the whole zone, and took every spin–orbit shift from r²SCAN, so it doesn't test how the edges of Bi₂OS₂ are found here."]}, "run_times": ["structure search with the learned potential PET-MAD and D3 (90 atoms): 232 s on 16 vCPUs (AMD EPYC).", "r²SCAN+rVV10 potentials and edges of a bulk crystal in our DFT code, 2 runs (10 atoms): 5 to 10 s each on 16 vCPUs (AMD EPYC).", "HSE06 band edges of a bulk crystal in our DFT code, 2 runs (10 atoms): 9 to 11 s each on 16 vCPUs (AMD EPYC).", "r²SCAN+rVV10 relaxation of a slab in our DFT code, 5 runs (40 to 90 atoms): 36 to 430 s each on 16 vCPUs (Intel Xeon).", "r²SCAN+rVV10 single point of a slab in our DFT code, 5 runs (40 to 90 atoms): 30 to 267 s each on 16 vCPUs (Intel Xeon).", "HSE06 band edges of BaSrTi₂O₆, at listed points and over the zone, in our DFT code (10 atoms): 16 s on 16 vCPUs (AMD EPYC).", "HSE06 band edges of Bi₂OS₂, at listed points and over the zone, in our DFT code (10 atoms): 23 s on 16 vCPUs (Intel Xeon).", "HSE06 band edges of Bi₂OS₂ over the zone, without and with spin–orbit coupling, each started from r²SCAN, in our DFT code (10 atoms): 63 s on 16 vCPUs (Intel Xeon)."]}